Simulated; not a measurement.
{"formula": "Sr10N5Br4Cl", "space_group": "R-3m", "property": "orbital make-up of the electronic states", "method": {"name": "r²SCAN, with Löwdin's projections of the states", "program": "our DFT code", "known_error": "In our tests on 61 crystals, our DFT code and VASP agreed within 0.05 eV on a centre and 1 point on a share nine times in ten, but another choice of orbitals often changes a share by 10 to 60% of itself, and typically moves a centre by 0.1 eV, or by 0.3 for an early metal's d and 0.7 for a metal's p."}, "notes": ["Our DFT code projects the states on free atoms' orbitals, made orthogonal by Löwdin's method, and our own script averages over energy, so counts and shares are approximate.", "A shell's centre is the mean energy of the middle 80% of its filled states, over all its element's atoms, and its marks are the means around their 10% and 90% points. Its count includes its share of the bonds, so a formally empty shell has one too.", "What a shell has below the lowest energy that is counted, as in the 2s bands of N, O and F, is left out, so its count can be short.", "Energies are from the valence-band top, and states are counted down to −12 eV. A shell may have gaps between its marks, so its centre is a mean and needn't be a level. Weight in a distant band can pull a mark far out, and the centre too.", "The shares of the highest filled and the lowest empty state are means over any states that are degenerate with them. Those within 0.3 eV can differ, since a flatter band nearby can outweigh that state.", "The rest of the states lies in shells that aren't named, such as most elements' outer s, or in no orbital, as between the atoms. Most metals' empty p shells aren't projected on, so their neighbours' counts and shares take in part of that weight.", "The empty d shell of Sr is projected on for the shares, and not for the counts.", "The d shell of Sr is wide enough to take in part of the neighbours' states, so its weight in the filled states can be too high.", "These states are calculated without spin–orbit coupling, which would split Br 4p.", "The remaining notes are on the crystal's structure and ground state.", "The gap in r²SCAN is typically 20 to 30% too narrow, by our tests."], "values": {"filled_shells": {"N 2p": {"electrons_per_atom": 4.9, "centre_eV": -0.31, "lower_mark_eV": -0.8, "upper_mark_eV": 0.0}, "Br 4p": {"electrons_per_atom": 5.7, "centre_eV": -4.17, "lower_mark_eV": -4.8, "upper_mark_eV": -3.3}, "Cl 3p": {"electrons_per_atom": 5.8, "centre_eV": -4.88, "lower_mark_eV": -5.4, "upper_mark_eV": -4.3}}, "shares_within_0.3_eV_of_the_valence_band_top_percent": {"N 2p": 75, "Sr 4d": 20, "the rest": 4}, "shares_within_0.3_eV_of_the_conduction_band_bottom_percent": {"Sr 4d": 93, "N 2p": 1, "the rest": 6}, "shares_of_the_highest_filled_state_percent": {"N 2p": 79, "Sr 4d": 15, "Br 4p": 1, "the rest": 4}, "shares_of_the_lowest_empty_state_percent": {"Sr 4d": 95, "the rest": 5}}, "structure": {"cell": {"a": 3.924, "c": 109.039}, "sites": [["Sr", "6c", 0, 0, 0.0551], ["Sr", "6c", 0, 0, 0.1468], ["Sr", "6c", 0, 0, 0.2538], ["Sr", "6c", 0, 0, 0.3456], ["Sr", "6c", 0, 0, 0.4557], ["N", "3a", 0, 0, 0], ["N", "6c", 0, 0, 0.1987], ["N", "6c", 0, 0, 0.4006], ["Br", "6c", 0, 0, 0.1009], ["Br", "6c", 0, 0, 0.2997], ["Cl", "3b", 0, 0, 0.5]], "relaxed_in": "r²SCAN", "starting_structure": "a guess, made by putting other elements into another crystal's structure, and relaxing or resizing it with learned potentials"}, "ground_state": {"method": "r²SCAN", "program": "our DFT code", "energy_above_hull_meV_per_atom": 0, "magnetic_order": "none"}, "run_times": {"this_property": ["Our DFT code, r²SCAN single point with density of states, 2 runs (20 atoms, 8×8×8 k-mesh, 16×16×16 k-mesh for the density of states): 3.2 to 3.6 min each on 16 vCPUs (Intel Xeon).", "Of these, the runs added for the analysis of the shells (methods run: r²SCAN) used 57 vCPU-minutes.", "Of these, the runs added for the analysis of the band edges (methods run: r²SCAN) used 52 vCPU-minutes.", "A calculation may also rest on runs that weren't added for it."]}}